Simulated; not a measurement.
{"material": "Pnma GeS(100) on Fm-3m MgS(100)", "family": "junctions of semiconductors and insulators", "design": {"substrate": "MgS", "film": "GeS", "fit": 1}, "method": "One abrupt interface between two stoichiometric slabs in vacuum, at 0 K, with the film strained to the substrate. Indices are on the axes of each space group's standard setting. Each crystal was relaxed beforehand in r²SCAN+rVV10 in VASP. The learned potential PET-MAD ranked its faces and endings, and with D3 chose the arrangement, and but for magnetic metals and some other magnets set the film's thinning and inner displacements and each slab's far face, which DFT holds as they are. r²SCAN+rVV10 in our DFT code (PAW, 480 eV, dipole correction) relaxed up to 6 Å on each side of the interface, and the same atoms of each slab alone, for up to three pairs of endings. The values are those of the pair with the highest work of separation less the cost of its two cuts, which is the potential's less what the bare slabs gain in DFT. Band edges are those of the unstrained bulk crystals in HSE06, plus any spin–orbit shift from r²SCAN in VASP, lined up by the atoms' potentials in each slab's middle, and followed to the interface along any field there.", "check_against_measurements": {"summary": "The valence offsets were compared with published measurements on 103 pairs, whatever face was measured, and the conduction offsets on 40, many of them derived from measured gaps. They were 0.91 and 0.93 eV off (root mean square). Half of the valence offsets were within 0.38 eV, but 19 missed by over 1 eV, and the worst by 3.9 eV. Sorted afterwards, those with a face that is said to be made neutral by a partly filled plane, or with a warning of a field, did no better than predicting no change, and those with a gap of over 6 eV were about 1.2 eV off. The work and the dipole are unchecked. About a fifth of the library was added after this comparison: most of its magnets, ordered alloys and semimetals, every crystal of over 24 atoms, and those with Pr, Nd or a noble gas.", "properties": {"valence offset": {"bar": "missed, with a mean error in a change of 0.92 eV, against a bar of 0.35 and 1.76 for predicting no change", "least_change_taken_as_resolved": "0.95 eV"}, "conduction offset": {"bar": "missed, with a mean error in a change of 0.70 eV, against a bar of 0.35 and 1.42 for predicting no change", "least_change_taken_as_resolved": "0.95 eV"}}}, "known_limit": "Our DFT code often warns that a k-mesh, which is shifted off Γ, lacks the crystal's symmetry. For 107 bulk crystals with that warning, the HSE06 gaps were within 0.1 eV of VASP's. Its effect on the slabs is untested.", "warnings": ["Nothing tests how far the two crystals would react in time, or whether this interface could be grown. Other faces, endings or oxygen contents can give very different values."], "substrate": {"formula": "MgS", "space_group": "Fm-3m", "lattice_lengths_A": [5.18, 5.18, 5.18], "face": "(100)", "cells_in_the_ending": 1, "outer_planes_before_relaxing": "MgS, MgS at 2.6 Å", "on_the_relaxed_bare_face": "each element's outermost atom lies at a depth of 0.0 Å for S and 0.2 Å for Mg", "hse06_gap_eV": 3.83, "r2scan_rvv10_gap_without_spin_orbit_coupling_eV": 3.46, "spin_orbit_coupling_included": false, "bare_ionisation_energy_eV": 6.0, "bare_electron_affinity_eV": 2.16}, "film": {"formula": "GeS", "space_group": "Pnma", "lattice_lengths_A": [10.519, 3.602, 4.409], "face": "(100)", "cells_in_the_ending": 1, "outer_planes_before_relaxing": "GeS, GeS at 2.5 Å", "on_the_relaxed_bare_face": "each element's outermost atom lies at a depth of 0.0 Å for Ge and 0.3 Å for S", "note": "The lattice lengths are the unstrained crystal's, and the bare levels the strained film's.", "hse06_gap_eV": 1.69, "r2scan_rvv10_gap_without_spin_orbit_coupling_eV": 1.3, "spin_orbit_coupling_included": true, "bare_ionisation_energy_eV": 5.17, "bare_electron_affinity_eV": 3.49}, "fit": "5 cells of GeS(100) on 6 of MgS(100), with [010] along [011], in 80.5 Å² and 184 atoms; the film is strained by +1.7% and −0.3% in the plane and −0.2% along its normal", "values": {"valence_offset_eV": 1.08, "conduction_offset_eV": -1.07, "work_of_separation_J_per_m2": 0.34, "shortest_distance_across_A": 3.07, "interface_dipole_eV": 0.26, "alignment": "straddling (type I), with the lower conduction edge in GeS and the higher valence edge in GeS"}, "standard_errors": {}, "definitions": {"valence_offset_eV": "The film's valence edge less the substrate's.", "conduction_offset_eV": "The film's conduction edge less the substrate's.", "work_of_separation_J_per_m2": "The energy to part the interface into two relaxed slabs, with the film still strained.", "shortest_distance_across_A": "The shortest distance between an atom of the substrate and one of the film.", "interface_dipole_eV": "How far joining raises the film's levels against the substrate's, from where a common vacuum level puts them."}, "search": ["the learned potential PET-MAD, with D3's dispersion, relaxed 32 placings, and has a work of separation of 0.35 J/m² for this one", "MgS ends, before relaxing and in one cell of its face, in MgS, MgS at 2.6 Å", "GeS ends, before relaxing and in one cell of its face, in GeS, GeS at 2.5 Å"], "other_endings": [], "bonding": "shortest distance across 3.07 Å (Ge–S, the film's atom first); contacts within 1.17 times their covalent radii and 0.7 Å of both atoms' shortest: none", "structure": {"cell_A": [[3.663, 0.0, 0.0], [0.0, 21.978, 0.0], [0.0, 0.0, 56.0]], "symbols": "Mg S Mg S Mg S Mg S Mg S Mg S Mg S Mg S Mg S Mg S Mg S Mg S Mg S Mg S Mg S Mg S Mg S Mg S Mg S Mg S Mg S Mg S Mg S Mg S Mg S Mg S Mg S Mg S Mg S Mg S Mg S Mg S Mg S Mg S Mg S Mg S Mg S Mg S Mg S Mg S Mg S Mg S Ge S S Ge Ge S S Ge Ge S S Ge Ge S S Ge Ge S S Ge Ge S S Ge Ge S S Ge Ge S S Ge Ge S S Ge Ge S S Ge Ge S S Ge Ge S S Ge Ge S S Ge Ge S S Ge Ge S S Ge Ge S S Ge Ge S S Ge Ge S S Ge Ge S S Ge Ge S S Ge Ge S S Ge Ge S S Ge Ge S S Ge Ge S S Ge Ge S S Ge", "substrate_atoms": 84, "positions_from_the_learned_potential_A": [[3.66, 3.66, 6.93], [1.83, 1.83, 6.74], [1.83, 1.83, 9.35], [3.66, 3.66, 9.43], [0.0, 0.0, 12.0], [1.83, 1.83, 12.0], [1.83, 1.83, 14.59], [3.66, 0.0, 14.59], [0.0, 0.0, 17.18], [1.83, 1.83, 17.18], [1.84, 1.83, 19.78], [0.01, 21.97, 19.77], [0.01, 0.05, 22.3], [1.84, 1.87, 22.4], [3.66, 7.32, 6.93], [1.83, 5.49, 6.74], [1.83, 5.49, 9.35], [3.66, 7.32, 9.43], [0.0, 3.66, 12.0], [1.83, 5.49, 12.0], [1.83, 5.49, 14.59], [3.66, 3.66, 14.59], [0.0, 3.66, 17.18], [1.83, 5.49, 17.18], [1.83, 5.51, 19.78], [0.0, 3.67, 19.75], [0.01, 3.72, 22.24], [1.84, 5.52, 22.42], [3.66, 10.99, 6.93], [1.83, 9.15, 6.74], [1.83, 9.16, 9.35], [3.66, 10.99, 9.43], [0.0, 7.33, 12.0], [1.83, 9.16, 12.0], [1.83, 9.16, 14.59], [3.66, 7.33, 14.59], [0.0, 7.33, 17.18], [1.83, 9.16, 17.18], [1.83, 9.17, 19.78], [0.0, 7.33, 19.74], [0.0, 7.37, 22.23], [1.84, 9.16, 22.4], [3.66, 14.65, 6.93], [1.83, 12.82, 6.74], [1.83, 12.82, 9.35], [3.66, 14.65, 9.43], [0.0, 10.99, 12.0], [1.83, 12.82, 12.0], [1.83, 12.82, 14.59], [3.66, 10.99, 14.59], [0.0, 10.99, 17.18], [1.83, 12.82, 17.18], [1.83, 12.84, 19.77], [0.0, 10.98, 19.71], [0.0, 10.98, 22.19], [1.83, 12.78, 22.32], [3.66, 18.31, 6.93], [1.83, 16.48, 6.74], [1.83, 16.48, 9.35], [3.66, 18.31, 9.43], [0.0, 14.65, 12.0], [1.83, 16.48, 12.0], [1.83, 16.48, 14.59], [3.66, 14.65, 14.59], [0.0, 14.65, 17.18], [1.83, 16.48, 17.18], [1.84, 16.47, 19.81], [0.0, 14.67, 19.78], [0.01, 14.56, 22.38], [1.84, 16.46, 22.45], [3.66, 21.98, 6.93], [1.83, 20.14, 6.74], [1.83, 20.15, 9.35], [3.66, 21.97, 9.43], [0.0, 18.31, 12.0], [1.83, 20.15, 12.0], [1.83, 20.15, 14.59], [3.66, 18.31, 14.59], [0.0, 18.31, 17.18], [1.83, 20.15, 17.18], [1.84, 20.13, 19.8], [0.01, 18.31, 19.82], [0.01, 18.3, 22.4], [1.84, 20.17, 22.43], [0.09, 17.99, 49.26], [1.93, 16.4, 48.95], [0.1, 18.59, 46.92], [1.93, 20.18, 46.63], [0.1, 16.8, 43.92], [1.93, 18.39, 43.63], [0.09, 20.58, 41.56], [1.93, 19.0, 41.28], [0.11, 17.92, 38.67], [1.94, 16.33, 38.37], [0.1, 18.53, 36.32], [1.93, 20.12, 36.02], [0.1, 16.8, 33.42], [1.93, 18.39, 33.14], [0.09, 20.58, 31.07], [1.93, 19.0, 30.78], [0.03, 17.97, 27.98], [1.87, 16.38, 27.85], [0.04, 18.56, 25.48], [1.87, 20.25, 25.43], [0.09, 13.6, 49.26], [1.93, 12.0, 48.95], [0.1, 14.19, 46.92], [1.93, 15.78, 46.63], [0.1, 12.4, 43.92], [1.93, 13.99, 43.63], [0.09, 16.19, 41.56], [1.93, 14.6, 41.28], [0.11, 13.53, 38.67], [1.94, 11.93, 38.37], [0.1, 14.13, 36.32], [1.93, 15.72, 36.02], [0.1, 12.4, 33.42], [1.93, 13.99, 33.14], [0.09, 16.19, 31.07], [1.93, 14.6, 30.78], [0.04, 13.74, 27.7], [1.88, 12.11, 27.62], [0.03, 14.41, 25.31], [1.86, 16.1, 25.36], [0.09, 9.2, 49.26], [1.93, 7.61, 48.95], [0.1, 9.79, 46.92], [1.93, 11.39, 46.63], [0.1, 8.0, 43.92], [1.93, 9.6, 43.63], [0.09, 11.79, 41.56], [1.93, 10.2, 41.28], [0.11, 9.13, 38.67], [1.94, 7.54, 38.37], [0.1, 9.74, 36.32], [1.93, 11.33, 36.02], [0.1, 8.0, 33.42], [1.93, 9.6, 33.14], [0.09, 11.79, 31.07], [1.93, 10.2, 30.78], [0.07, 9.08, 28.12], [1.9, 7.48, 27.86], [0.07, 9.64, 25.78], [1.9, 11.22, 25.4], [0.09, 4.81, 49.26], [1.93, 3.21, 48.95], [0.1, 5.4, 46.92], [1.93, 6.99, 46.63], [0.1, 3.61, 43.92], [1.93, 5.2, 43.63], [0.09, 7.4, 41.56], [1.93, 5.81, 41.28], [0.11, 4.73, 38.67], [1.94, 3.14, 38.37], [0.1, 5.34, 36.32], [1.93, 6.93, 36.02], [0.1, 3.61, 33.42], [1.93, 5.2, 33.14], [0.09, 7.4, 31.07], [1.93, 5.81, 30.78], [0.06, 4.64, 28.14], [1.9, 3.04, 27.88], [0.07, 5.24, 25.78], [1.9, 6.85, 25.51], [0.09, 0.41, 49.26], [1.93, 20.79, 48.95], [0.1, 1.0, 46.92], [1.93, 2.6, 46.63], [0.1, 21.19, 43.92], [1.93, 0.81, 43.63], [0.09, 3.0, 41.56], [1.93, 1.41, 41.28], [0.11, 0.34, 38.67], [1.94, 20.73, 38.37], [0.1, 0.95, 36.32], [1.93, 2.53, 36.02], [0.1, 21.19, 33.42], [1.93, 0.81, 33.14], [0.09, 3.0, 31.07], [1.93, 1.41, 30.78], [0.05, 0.28, 28.07], [1.88, 20.65, 27.88], [0.05, 0.87, 25.65], [1.89, 2.52, 25.47]], "relaxed_positions_A": [[3.66, 3.66, 6.93], [1.83, 1.83, 6.74], [1.83, 1.83, 9.35], [3.66, 3.66, 9.43], [0.0, 0.0, 12.0], [1.83, 1.83, 12.0], [1.83, 1.83, 14.59], [3.66, 0.0, 14.59], [0.0, 0.0, 17.18], [1.83, 1.83, 17.18], [1.83, 1.83, 19.8], [0.0, 21.97, 19.77], [0.0, 0.02, 22.31], [1.83, 1.85, 22.41], [3.66, 7.32, 6.93], [1.83, 5.49, 6.74], [1.83, 5.49, 9.35], [3.66, 7.32, 9.43], [0.0, 3.66, 12.0], [1.83, 5.49, 12.0], [1.83, 5.49, 14.59], [3.66, 3.66, 14.59], [0.0, 3.66, 17.18], [1.83, 5.49, 17.18], [1.83, 5.5, 19.8], [0.0, 3.66, 19.76], [0.0, 3.7, 22.27], [1.83, 5.51, 22.42], [3.66, 10.99, 6.93], [1.83, 9.15, 6.74], [1.83, 9.16, 9.35], [3.66, 10.99, 9.43], [0.0, 7.33, 12.0], [1.83, 9.16, 12.0], [1.83, 9.16, 14.59], [3.66, 7.33, 14.59], [0.0, 7.33, 17.18], [1.83, 9.16, 17.18], [1.83, 9.17, 19.79], [0.0, 7.32, 19.75], [0.0, 7.36, 22.25], [1.83, 9.17, 22.41], [3.66, 14.65, 6.93], [1.83, 12.82, 6.74], [1.83, 12.82, 9.35], [3.66, 14.65, 9.43], [0.0, 10.99, 12.0], [1.83, 12.82, 12.0], [1.83, 12.82, 14.59], [3.66, 10.99, 14.59], [0.0, 10.99, 17.18], [1.83, 12.82, 17.18], [1.83, 12.83, 19.78], [0.0, 10.98, 19.72], [0.0, 10.99, 22.22], [1.83, 12.8, 22.35], [3.66, 18.31, 6.93], [1.83, 16.48, 6.74], [1.83, 16.48, 9.35], [3.66, 18.31, 9.43], [0.0, 14.65, 12.0], [1.83, 16.48, 12.0], [1.83, 16.48, 14.59], [3.66, 14.65, 14.59], [0.0, 14.65, 17.18], [1.83, 16.48, 17.18], [1.83, 16.48, 19.8], [0.0, 14.66, 19.76], [0.0, 14.59, 22.31], [1.84, 16.45, 22.42], [3.66, 21.98, 6.93], [1.83, 20.14, 6.74], [1.83, 20.15, 9.35], [3.66, 21.97, 9.43], [0.0, 18.31, 12.0], [1.83, 20.15, 12.0], [1.83, 20.15, 14.59], [3.66, 18.31, 14.59], [0.0, 18.31, 17.18], [1.83, 20.15, 17.18], [1.83, 20.13, 19.81], [0.0, 18.31, 19.79], [0.01, 18.29, 22.37], [1.84, 20.15, 22.43], [0.06, 18.06, 49.24], [1.89, 16.46, 48.94], [0.06, 18.65, 46.91], [1.89, 20.24, 46.61], [0.06, 16.86, 43.9], [1.89, 18.45, 43.62], [0.06, 20.65, 41.54], [1.89, 19.06, 41.26], [0.07, 17.98, 38.65], [1.9, 16.39, 38.36], [0.06, 18.59, 36.3], [1.89, 20.18, 36.01], [0.06, 16.86, 33.4], [1.89, 18.45, 33.12], [0.06, 20.65, 31.05], [1.89, 19.06, 30.77], [0.04, 18.0, 28.02], [1.88, 16.4, 27.88], [0.04, 18.6, 25.57], [1.88, 20.26, 25.49], [0.06, 13.66, 49.24], [1.89, 12.07, 48.94], [0.06, 14.25, 46.91], [1.89, 15.84, 46.61], [0.06, 12.46, 43.9], [1.89, 14.05, 43.62], [0.06, 16.25, 41.54], [1.89, 14.66, 41.26], [0.07, 13.59, 38.65], [1.9, 12.0, 38.36], [0.06, 14.2, 36.3], [1.89, 15.78, 36.01], [0.06, 12.46, 33.4], [1.89, 14.05, 33.12], [0.06, 16.25, 31.05], [1.89, 14.66, 30.77], [0.05, 13.66, 27.89], [1.88, 12.05, 27.75], [0.04, 14.3, 25.52], [1.88, 15.97, 25.48], [0.06, 9.27, 49.24], [1.89, 7.67, 48.94], [0.06, 9.86, 46.91], [1.89, 11.45, 46.61], [0.06, 8.07, 43.9], [1.89, 9.66, 43.62], [0.06, 11.86, 41.54], [1.89, 10.27, 41.26], [0.07, 9.19, 38.65], [1.9, 7.6, 38.36], [0.06, 9.8, 36.3], [1.89, 11.39, 36.01], [0.06, 8.07, 33.4], [1.89, 9.66, 33.12], [0.06, 11.86, 31.05], [1.89, 10.27, 30.77], [0.05, 9.08, 28.16], [1.89, 7.49, 27.89], [0.06, 9.66, 25.81], [1.89, 11.25, 25.49], [0.06, 4.87, 49.24], [1.89, 3.27, 48.94], [0.06, 5.46, 46.91], [1.89, 7.05, 46.61], [0.06, 3.67, 43.9], [1.89, 5.26, 43.62], [0.06, 7.46, 41.54], [1.89, 5.87, 41.26], [0.07, 4.8, 38.65], [1.9, 3.21, 38.36], [0.06, 5.4, 36.3], [1.89, 6.99, 36.01], [0.06, 3.67, 33.4], [1.89, 5.26, 33.12], [0.06, 7.46, 31.05], [1.89, 5.87, 30.77], [0.05, 4.66, 28.18], [1.88, 3.07, 27.9], [0.06, 5.27, 25.81], [1.89, 6.86, 25.54], [0.06, 0.48, 49.24], [1.89, 20.86, 48.94], [0.06, 1.07, 46.91], [1.89, 2.66, 46.61], [0.06, 21.25, 43.9], [1.89, 0.87, 43.62], [0.06, 3.06, 41.54], [1.89, 1.48, 41.26], [0.07, 0.4, 38.65], [1.9, 20.79, 38.36], [0.06, 1.01, 36.3], [1.89, 2.6, 36.01], [0.06, 21.25, 33.4], [1.89, 0.87, 33.12], [0.06, 3.06, 31.05], [1.89, 1.48, 30.77], [0.05, 0.32, 28.11], [1.88, 20.7, 27.91], [0.05, 0.92, 25.7], [1.88, 2.55, 25.52]], "largest_force_eV_per_A": 0.036}, "run_times": ["structure search with the learned potential PET-MAD and D3 (184 atoms): 420 s on 16 vCPUs (AMD EPYC).", "r²SCAN+rVV10 potentials and edges of a bulk crystal in our DFT code, 2 runs (2 to 8 atoms): 3 to 6 s each on 16 vCPUs (AMD EPYC, Intel Xeon).", "HSE06 band edges of a bulk crystal in our DFT code, 2 runs (2 to 8 atoms): 4 to 6 s each on 16 vCPUs (AMD EPYC).", "r²SCAN+rVV10 relaxation of a slab in our DFT code, 3 runs (84 to 184 atoms): 38 to 412 s each on 16 vCPUs (AMD EPYC).", "r²SCAN+rVV10 single point of a slab in our DFT code, 3 runs (84 to 184 atoms): 31 to 288 s each on 16 vCPUs (AMD EPYC, Intel Xeon)."]}